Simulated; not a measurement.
{"formula": "Fr3RbTe2O8", "space_group": "P-3m1", "property": "effective masses", "method": {"name": "r²SCAN without spin–orbit coupling or phonons, as the bare bands' conductivity masses, averaged over each edge's carriers at 300 K", "program": "The DFT code and BoltzTraP2 26.3.1"}, "notes": ["A carrier's mass is the harmonic mean over directions.", "The distance to the next band is the least at one k-point, among the states within 0.1 eV of the edge.", "Spin–orbit coupling on its heavy atoms can change the masses markedly.", "The remaining notes are on the crystal's structure and ground state.", "Nearly all the compounds of Fr from which the hull is built are copies of like elements' compounds, so a missing competing phase is likelier than usual.", "The gap in r²SCAN is typically 20 to 30% too narrow, by our tests."], "caution": "Some of these results are doubtful; see the notes after them.", "values": {"electron_mass_mₑ": 0.51, "electron_masses_by_direction_mₑ": {"in the ab plane": 0.55, "along c": 0.45}, "electron_density_of_states_mass_mₑ": 0.5, "effective_density_of_conduction_states_at_300_K_per_cm3": 8.9e+18, "conduction_bottom_at": "Γ", "distance_to_the_next_conduction_band_eV": 0.94, "hole_mass_mₑ": 9.0, "hole_masses_by_direction_mₑ": {"in the ab plane": 15, "along c": 5.1}, "hole_density_of_states_mass_mₑ": 11, "effective_density_of_valence_states_at_300_K_per_cm3": 8.8e+20, "valence_top_at": "K", "distance_to_the_next_valence_band_eV": 0.0}, "structure": {"cell": {"a": 6.724, "c": 8.618}, "sites": [["Fr", "1a", 0, 0, 0], ["Fr", "2d", "1/3", "2/3", 0.3338], ["Rb", "1b", 0, 0, 0.5], ["Te", "2d", "1/3", "2/3", 0.7861], ["O", "2d", "1/3", "2/3", -0.0036], ["O", "6i", 0.1873, 0.8127, 0.7084]], "relaxed_in": "r²SCAN", "starting_structure": "a guess, made by putting other elements into another crystal's structure, with its cell estimated from like compounds, by learned potentials and a fit to DFT's volumes"}, "ground_state": {"method": "r²SCAN", "program": "dft", "energy_above_hull_meV_per_atom": 0, "magnetic_order": "none"}, "notes_on_the_results": {"notes": ["With spin–orbit coupling the valence top is at Γ, so the holes' masses may differ from these."], "on_the_method": {"known_error": "We have no test on bands as narrow as its holes', whose masses depend strongly on the functional, and whose real carriers often hop as small polarons, while in our tests the electrons' masses of 12 semiconductors were 8% off HSE06's."}}, "run_times": {"this_property": ["r²SCAN single point with band energies, 2 runs (14 atoms, 36 k-points): 20 s (bands at 16 k-points) and 27 s (bands at 24 k-points) on 4 vCPUs (Intel Xeon).", "r²SCAN single point with band energies, 4 runs (14 atoms, 36 k-points): from 9 s (bands at 72 k-points) to 55 s (bands at 320 k-points) on 16 vCPUs, summing to 2.3 min.", "BoltzTraP2, band interpolation and Boltzmann transport (14 atoms, 10 bands, 215 irreducible k-points): 9 s on 4 vCPUs (Intel Xeon).", "Together these used 40 vCPU-minutes."]}}